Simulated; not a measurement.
{"series": "Substitutional Ag at the 1/2⟨110⟩ 60° dislocation in fcc elements", "what_changes": "the host", "about": "These values are gathered from the members' own records, and the series may have further members that aren't given here. A pair of members is compared in the methods that have both. The methods disagree on it if two put it in opposite orders, each by more than any stated margin, and it's otherwise too close to tell if one is within that margin. Signs are counted likewise. A percentage is null where the mean size is within the margin. Agreement between methods doesn't show that they're right.", "quantities": [{"quantity": "the binding energy at the best place found, in eV (positive for attraction)", "methods_and_checks": ["Plane-wave PAW DFT, on periodic arrays of dislocations 1 to 4 nm apart. PBEsol relaxed the structures, or RPBE those of Fe, Co and Ni, and the other methods are single points. This kind of calculation narrowly missed its check against measurements. r²SCAN gave 9 of 13 bindings within a factor of 1.5 (median error 18%), while H in Al, N in Fe, O in Ta and Ag in Al were 36 to 70% too weak. Differences between like cases had 13 of 16 signs right, but a median error of 53%, where 50% was allowed. That covers only the hosts Al, Fe, Ni, Cu, Ag, Ta and W."], "members": [{"member": "Al", "PBEsol": 0.05, "r²SCAN": 0.07, "RPBE": 0.08}, {"member": "Cu"}, {"member": "Rh"}, {"member": "Ir"}, {"member": "Pt"}, {"member": "Au", "note": "Its record lists doubts.", "PBEsol": 0.01, "r²SCAN": 0.01, "RPBE": 0.02}]}]}